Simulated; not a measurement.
{"material": "amorphous Si₅₅Y₄₅ oxynitride with 12% N", "family": "silicate, aluminate and oxynitride glasses", "design": {"Al": 0, "Mg": 0, "Sr": 0, "La": 0, "Y": 45, "Sc": 0, "Ta": 0, "Ti": 0, "nitrogen": 12}, "nominal_atomic_percent": {"Si": 20.56, "Y": 16.82, "O": 55.1, "N": 7.51}, "method": "One small cell of this glass, which a learned potential quenched from the melt. r²SCAN in the DFT code relaxed the atoms without spin, in a cell whose volume the potential had set, and HSE06 was run on the result. A gap lies between a cell's highest filled and lowest empty levels at Γ, so tail and defect states count. The formation energy is from the elements' crystals and O₂ and N₂ molecules, with no correction. The quench is many orders of magnitude faster than any real melt's, and the glass has no hydrogen or pores, so a deposited film may be denser or lighter. This composition may crystallise, unmix or lose nitrogen when it is really melted.", "check_against_measurements": "None of these values has been checked against measurements.", "atoms_in_the_cell": {"N": 6, "O": 46, "Si": 17, "Y": 14}, "shows_crystalline_order": false, "formation_energy_ev_per_atom": -3.119, "r2scan_gap_ev": 4.392, "hse06_gap_ev": 5.337, "relaxation": {"converged": true, "steps": 7, "energy_change_ev": -0.13, "largest_force_left_ev_per_angstrom": 0.037}, "structure_from_the_learned_potential": {"cubic_cell_side_angstrom": 10.351, "positions_angstrom": {"N": [[6.976, 9.459, 2.831], [3.914, 3.93, 2.748], [4.559, 3.774, 5.508], [8.799, 8.736, 4.333], [2.407, 1.141, 8.395], [8.313, 4.61, 9.743]], "O": [[9.51, 9.76, 1.583], [0.16, 5.648, 8.344], [6.2, 5.534, 0.859], [3.068, 9.003, 7.607], [3.736, 0.986, 5.522], [3.199, 8.67, 4.869], [3.344, 4.197, 7.889], [0.2, 1.35, 10.037], [10.295, 0.611, 7.389], [1.727, 3.679, 1.363], [2.913, 6.187, 9.975], [4.445, 6.188, 6.592], [4.549, 10.307, 9.255], [3.883, 3.478, 10.318], [6.009, 4.049, 8.545], [2.14, 9.351, 10.185], [6.493, 9.851, 5.684], [6.494, 7.11, 7.59], [8.568, 4.861, 2.027], [10.21, 6.235, 0.439], [3.294, 6.889, 2.736], [7.88, 2.075, 8.724], [0.957, 0.997, 4.112], [8.111, 4.152, 6.996], [8.4, 7.393, 2.013], [6.985, 2.917, 1.147], [0.581, 3.099, 8.046], [0.686, 8.313, 5.854], [0.458, 6.341, 2.805], [9.699, 1.942, 2.399], [3.332, 1.477, 1.624], [6.471, 0.274, 0.493], [5.516, 8.03, 0.03], [8.568, 7.335, 9.208], [2.102, 5.084, 5.679], [8.631, 8.657, 6.913], [8.861, 1.784, 5.05], [6.214, 5.039, 3.776], [6.975, 9.441, 8.635], [9.035, 6.356, 5.721], [0.275, 3.591, 4.344], [5.694, 2.235, 4.053], [1.799, 9.024, 2.568], [5.874, 1.8, 6.835], [6.217, 7.558, 4.648], [4.435, 9.134, 2.585]], "Si": [[3.538, 4.841, 6.402], [7.689, 8.068, 8.088], [9.524, 7.929, 5.653], [5.126, 3.862, 3.849], [0.74, 1.521, 8.485], [4.912, 2.049, 5.567], [7.412, 4.44, 0.919], [8.601, 8.951, 2.622], [2.922, 9.965, 8.911], [7.08, 8.976, 4.462], [3.288, 3.115, 1.444], [3.135, 8.457, 3.291], [9.347, 5.924, 9.4], [5.862, 9.51, 9.873], [10.051, 2.072, 3.998], [7.598, 3.662, 8.474], [9.477, 6.169, 1.959]], "Y": [[4.954, 5.864, 9.342], [1.779, 4.371, 9.502], [4.742, 8.418, 6.34], [5.763, 7.198, 2.307], [1.915, 4.854, 3.454], [8.062, 0.833, 6.793], [5.389, 0.72, 2.36], [1.153, 0.622, 1.746], [1.744, 10.219, 5.934], [1.831, 7.48, 0.918], [8.478, 1.387, 0.582], [10.286, 4.513, 6.384], [6.766, 5.618, 5.844], [4.513, 2.291, 8.581]]}}, "structure_relaxed_by_dft": {"cubic_cell_side_angstrom": 10.351, "positions_angstrom": {"N": [[6.955, 9.422, 2.837], [3.914, 3.911, 2.776], [4.539, 3.715, 5.531], [8.8, 8.772, 4.347], [2.438, 1.192, 8.416], [8.334, 4.592, 9.749]], "O": [[9.497, 9.755, 1.567], [0.182, 5.657, 8.363], [6.199, 5.534, 0.849], [3.056, 9.02, 7.617], [3.755, 0.899, 5.453], [3.166, 8.587, 4.857], [3.356, 4.198, 7.92], [0.193, 1.385, 9.998], [10.335, 0.624, 7.335], [1.745, 3.659, 1.364], [2.901, 6.19, 9.994], [4.47, 6.15, 6.606], [4.576, 10.311, 9.241], [3.904, 3.519, 10.338], [6.029, 4.077, 8.518], [2.17, 9.394, 10.193], [6.47, 9.844, 5.668], [6.477, 7.174, 7.601], [8.549, 4.858, 2.042], [10.193, 6.231, 0.456], [3.251, 6.873, 2.694], [7.886, 2.083, 8.71], [0.937, 1.017, 4.077], [8.138, 4.157, 7.002], [8.393, 7.386, 2.051], [6.983, 2.92, 1.139], [0.596, 3.111, 7.997], [0.679, 8.285, 5.856], [0.435, 6.352, 2.831], [9.681, 1.969, 2.367], [3.349, 1.482, 1.612], [6.453, 0.312, 0.525], [5.522, 8.052, 0.047], [8.57, 7.319, 9.186], [2.13, 5.082, 5.69], [8.631, 8.692, 6.916], [8.854, 1.79, 5.025], [6.206, 5.011, 3.814], [7.043, 9.473, 8.7], [9.002, 6.378, 5.735], [0.27, 3.605, 4.328], [5.699, 2.204, 4.062], [1.775, 9.018, 2.572], [5.861, 1.764, 6.853], [6.226, 7.541, 4.643], [4.404, 9.099, 2.6]], "Si": [[3.549, 4.81, 6.421], [7.699, 8.102, 8.092], [9.516, 7.941, 5.658], [5.121, 3.827, 3.882], [0.755, 1.539, 8.449], [4.907, 1.984, 5.568], [7.414, 4.442, 0.917], [8.593, 8.958, 2.623], [2.937, 9.999, 8.903], [7.081, 8.957, 4.475], [3.307, 3.118, 1.453], [3.095, 8.418, 3.275], [9.355, 5.919, 9.401], [5.882, 9.536, 9.888], [10.038, 2.096, 3.965], [7.613, 3.668, 8.464], [9.468, 6.163, 1.978]], "Y": [[4.937, 5.867, 9.335], [1.775, 4.346, 9.514], [4.703, 8.411, 6.324], [5.78, 7.217, 2.319], [1.925, 4.864, 3.451], [8.076, 0.833, 6.75], [5.358, 0.671, 2.407], [1.163, 0.643, 1.736], [1.723, 10.194, 5.887], [1.787, 7.522, 0.866], [8.499, 1.4, 0.557], [10.298, 4.538, 6.372], [6.752, 5.607, 5.878], [4.554, 2.303, 8.634]]}}, "run_times": ["a learned potential's quench at 7 K/ps in LAMMPS, 4 melts to a run, 4 runs (396 to 401 atoms): 3,582 to 3,708 s each on 4 vCPUs (AMD EPYC).", "a learned potential's quench of 6 small cells in LAMMPS (80 atoms): 224 s on 4 vCPUs (AMD EPYC).", "r²SCAN relaxation, 6 runs (80 to 83 atoms): 24 to 101 s each on 16 vCPUs (AMD EPYC, Intel Xeon).", "r²SCAN single point, 6 runs (80 to 83 atoms): 5 to 14 s each on 16 vCPUs (AMD EPYC, Intel Xeon).", "HSE06 single point, 6 runs (80 to 83 atoms): 19 to 41 s each on 16 vCPUs (AMD EPYC, Intel Xeon)."]}